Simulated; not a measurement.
{"property": "energy of slip along a plane", "host": "SiC", "host_structure": "zinc-blende", "slip": "slip by 1/2[1 -1 0] on (1 1 1), in the shuffle set", "condition": "2×10²⁰ free holes per cm³", "series": ["The slip by 1/2[1 -1 0] on (1 1 1), in the shuffle set in zinc-blende SiC, by free carriers"], "definition": "It's the generalised stacking-fault energy: the excess over the perfect crystal, for each unit of area, as the crystal above a plane slips on that below. Its highest value is the unstable fault energy, and isn't a dislocation's Peierls barrier. On the straight path the atoms and the cell relax only along the normal. Its second half mirrors its first. On the free path they also relax sideways, at right angles to the vector. No atom relaxes along the vector, and the plane keeps its smallest cell, so a lower route may exist. The carriers have a uniform background of opposite charge in place of dopants, in the neutral crystal's lattice. The smearing weakens their binding, and a deep level can draw only on the carriers of this short cell.", "method": "r²SCAN, with plane waves and PAW, in a leaning periodic cell of 18 atoms with no vacuum, and one slip plane in its 23 Å. The learned potential PET-MAD mapped 121 shifts, up to 1.1 Å to either side of the straight path, in the unstrained neutral crystal. Its lowest route gave the free path's starts. The plane waves faded out smoothly about a cutoff of 390 eV, with Gaussian smearing of 0.1 eV, and energies are taken to zero width. It was relaxed on 12×12×1 (generalised) k-points, and its energy is on 26×26×2 (generalised). The DFT code's search for lower electronic states ran on each final structure, and included magnetic ones. HSE06, PBEsol and LDA repeated the highest points as single points on r²SCAN's structures, at 390, 390 and 390 eV. The structures were scaled by 1.000 for PBEsol and 0.994 for LDA, which brings the pure host to that functional's own volume. HSE06 took the coarser mesh, and its energies add r²SCAN's change from that to the finer one. There is no spin–orbit coupling, and no vibration or temperature. Neighbours are listed out to 2.30 Å, or to 1.22 times the nearest one's distance if that is more.", "known_errors": "The energy of slip hasn't been checked against measurements. Cells half as long again moved six curves' tops by 0.3% on average. A search on a wider grid, with about four times the points, found no lower unbroken path for any of 20 curves drawn at random. The effect of strain or of carriers hasn't been checked against measurements.", "geometry_r2SCAN": {"vector_in_the_printed_cells_ang": [1.54, -2.668, 0.0], "its_length_ang": 3.08, "gap_between_the_atomic_planes_ang": 1.886}, "straight_path": {"highest_energy_mJ_per_m2": {"r2SCAN": 4139, "HSE06": 4202, "PBEsol": 3699, "LDA": 3821}, "agreement": "The methods agree on the sign. They span 503, or 13% of their mean size.", "its_share_of_the_vector": 0.5, "steepest_slope_r2SCAN_GPa": 43.99, "curve_r2SCAN": {"share_of_the_vector": [0.083, 0.167, 0.25, 0.333, 0.417, 0.5], "energy_mJ_per_m2": [213, 838, 1807, 2919, 3809, 4139], "restoring_stress_GPa": [16.52, 31.8, 42.44, 41.69, 25.2, 0.0], "expansion_along_the_normal_ang": [0.0, 0.01, 0.02, 0.05, 0.08, 0.09], "shortest_distance_across_the_plane_ang": ["Si–C 1.90", "Si–C 1.94", "Si–C 2.02", "Si–C 2.15", "Si–C 2.31", "Si–C 2.47"]}, "at_the_highest_point_r2SCAN": {"on_the_coarser_mesh_mJ_per_m2": 4143, "nearest_inequivalent_atoms": [{"element": "Si", "height_ang": -3.53, "neighbours_ang": "3 C at 1.884, 1 C at 1.899", "bader_charge_e": 2.88}, {"element": "C", "height_ang": -1.63, "neighbours_ang": "4 Si at 1.898", "bader_charge_e": -2.82}, {"element": "Si", "height_ang": -0.97, "neighbours_ang": "3 C at 1.898", "bader_charge_e": 2.57}, {"element": "C", "height_ang": 0.97, "neighbours_ang": "3 Si at 1.886", "bader_charge_e": -2.62}, {"element": "Si", "height_ang": 1.59, "neighbours_ang": "3 C at 1.886, 1 C at 1.895", "bader_charge_e": 2.87}, {"element": "C", "height_ang": 3.49, "neighbours_ang": "3 Si at 1.885, 1 Si at 1.895", "bader_charge_e": -2.87}], "cell_ang": [[3.08, 0.0, 0.0], [1.54, 2.668, 0.0], [-0.77, 1.334, 22.731]], "atoms_ang": ["C 1.540 2.668 0.890", "Si 1.540 0.889 1.515", "C 1.540 0.889 3.405", "Si 3.080 1.779 4.029", "C 3.080 1.779 5.921", "Si 1.540 2.668 6.542", "C 1.540 2.668 8.441", "Si 1.540 0.889 9.105", "C 0.770 2.223 11.040", "Si 2.310 3.112 11.668", "C 2.310 3.112 13.563", "Si 2.310 1.334 14.188", "C 2.310 1.334 16.076", "Si 0.770 2.223 16.703", "C 0.770 2.223 18.590", "Si 2.310 3.112 19.217", "C 2.310 3.112 21.105", "Si 2.310 1.334 21.731"]}}, "free_path": {"highest_energy_mJ_per_m2": {"r2SCAN": 3790, "HSE06": 3808, "PBEsol": 3326, "LDA": 3435}, "agreement": "The methods agree on the sign. They span 482, or 13% of their mean size.", "its_share_of_the_vector": 0.5, "curve_r2SCAN": {"share_of_the_vector": [0.083, 0.167, 0.25, 0.333, 0.417, 0.5, 0.583, 0.667, 0.75, 0.833, 0.917], "energy_mJ_per_m2": [212, 822, 1738, 2749, 3518, 3790, 3518, 2749, 1738, 822, 212], "restoring_stress_GPa": [16.36, 30.62, 39.42, 37.02, 21.06, 0.0, -21.06, -37.02, -39.42, -30.62, -16.36], "expansion_along_the_normal_ang": [0.0, 0.0, 0.01, 0.01, 0.02, 0.03, 0.02, 0.01, 0.01, 0.0, 0.0], "move_to_the_side_ang": [-0.02, -0.07, -0.16, -0.26, -0.37, -0.42, -0.37, -0.26, -0.16, -0.07, -0.02], "shortest_distance_across_the_plane_ang": ["Si–C 1.90", "Si–C 1.94", "Si–C 2.01", "Si–C 2.12", "Si–C 2.28", "Si–C 2.45", "Si–C 2.28", "Si–C 2.12", "Si–C 2.01", "Si–C 1.94", "Si–C 1.90"]}, "at_the_highest_point_r2SCAN": {"on_the_coarser_mesh_mJ_per_m2": 3795, "nearest_inequivalent_atoms": [{"element": "Si", "height_ang": -3.49, "neighbours_ang": "3 C at 1.885, 1 C at 1.895", "bader_charge_e": 2.88}, {"element": "C", "height_ang": -1.59, "neighbours_ang": "1 Si at 1.861, 1 Si at 1.895, 2 Si at 1.913", "bader_charge_e": -2.83}, {"element": "Si", "height_ang": -0.94, "neighbours_ang": "1 C at 1.861, 2 C at 1.913", "bader_charge_e": 2.62}, {"element": "C", "height_ang": 0.94, "neighbours_ang": "1 Si at 1.874, 2 Si at 1.899", "bader_charge_e": -2.65}, {"element": "Si", "height_ang": 1.58, "neighbours_ang": "1 C at 1.874, 1 C at 1.891, 2 C at 1.899", "bader_charge_e": 2.87}, {"element": "C", "height_ang": 3.47, "neighbours_ang": "3 Si at 1.886, 1 Si at 1.891", "bader_charge_e": -2.88}], "cell_ang": [[3.08, 0.0, 0.0], [1.54, 2.668, 0.0], [-1.136, 1.123, 22.669]], "atoms_ang": ["C 1.543 2.669 0.924", "Si 1.543 0.891 1.549", "C 1.543 0.891 3.439", "Si 3.083 1.780 4.063", "C 3.085 1.781 5.954", "Si 1.546 2.671 6.578", "C 1.504 2.647 8.471", "Si 1.472 0.850 9.127", "C 0.409 2.015 11.003", "Si 1.934 2.895 11.644", "C 1.950 2.904 13.535", "Si 1.949 1.125 14.162", "C 1.950 1.126 16.048", "Si 0.410 2.015 16.676", "C 0.409 2.015 18.563", "Si 1.949 2.904 19.191", "C 1.948 2.903 21.078", "Si 1.948 1.125 21.704"]}}, "perfect_crystal_r2SCAN": {"space_group": "F-43m (216)", "unstrained_cell_to_which_the_indices_refer": {"a_ang": 4.356, "b_ang": 4.356, "c_ang": 4.356, "alpha": 90.0, "beta": 90.0, "gamma": 90.0}, "bulk_modulus_at_fixed_shape_and_sites_GPa": 227, "unstrained_gap_eV": 1.72, "atoms": [{"element": "C", "neighbours_ang": "4 Si at 1.886", "bader_charge_e": -2.88}, {"element": "Si", "neighbours_ang": "4 C at 1.886", "bader_charge_e": 2.89}]}, "run_times": ["r²SCAN relaxation of the perfect crystal, in the DFT code (2 atoms): 8 s on 8 vCPUs (AMD EPYC).", "a search of paths of slip on the learned potential PET-MAD (10 atoms): 26 s on 16 vCPUs (Intel Xeon).", "r²SCAN single points of the perfect crystal, in the DFT code (18 atoms): 96 s on 8 vCPUs (Intel Xeon).", "r²SCAN relaxations and single points along a slip, in the DFT code, 3 runs (18 atoms): 154 to 2,098 s each on 16 vCPUs (AMD EPYC, Intel Xeon 6975P-C).", "HSE06 single points on r²SCAN's structures, in the DFT code (18 atoms): 282 s on 16 vCPUs (AMD EPYC 9755).", "PBEsol search for the perfect crystal's volume, in the DFT code (2 atoms): 3 s on 8 vCPUs (AMD EPYC).", "PBEsol single points on r²SCAN's structures, in the DFT code (18 atoms): 130 s on 16 vCPUs (Intel Xeon).", "LDA search for the perfect crystal's volume, in the DFT code (2 atoms): 4 s on 8 vCPUs (AMD EPYC).", "LDA single points on r²SCAN's structures, in the DFT code (18 atoms): 78 s on 16 vCPUs (AMD EPYC)."]}